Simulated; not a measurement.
{"formula": "CsAsO3", "space_group": "P2_1/c", "property": "orbital make-up of the electronic states", "method": {"name": "r²SCAN, with Löwdin's projections of the states", "program": "our DFT code", "known_error": "In our tests on 61 crystals, our DFT code and VASP agreed within 0.05 eV on a centre and 1 point on a share nine times in ten, but another choice of orbitals often changes a share by 10 to 60% of itself, and typically moves a centre by 0.1 eV, or by 0.3 for an early metal's d and 0.7 for a metal's p."}, "notes": ["Our DFT code projects the states on free atoms' orbitals, made orthogonal by Löwdin's method, and our own script averages over energy, so counts and shares are approximate.", "A shell's centre is the mean energy of the middle 80% of its filled states, over all its element's atoms, and its marks are the means around their 10% and 90% points. Its count includes its share of the bonds, so a formally empty shell has one too.", "What a shell has below the lowest energy that is counted, as in the 2s bands of N, O and F, is left out, so its count can be short.", "Energies are from the valence-band top, and states are counted down to −12 eV, or −17 for Cs 5p and As 4s. A shell may have gaps between its marks, so its centre is a mean and needn't be a level. Weight in a distant band can pull a mark far out, and the centre too.", "The shares of the highest filled and the lowest empty state are means over any states that are degenerate with them. Those within 0.3 eV can differ, since a flatter band nearby can outweigh that state.", "The empty d shell of Cs isn't projected on, so the other atoms' shares take in part of that weight.", "These states are calculated without spin–orbit coupling, which would split Cs 5p.", "The remaining notes are on the crystal's structure and ground state.", "The gap in r²SCAN is typically 20 to 30% too narrow, by our tests."], "caution": "Some of these results are doubtful; see the notes after them.", "structure": {"cell": {"a": 6.995, "b": 4.503, "c": 14.127, "beta": 113.14}, "sites": [["Cs", "4e", 0.1869, 0.145, 0.4072], ["As", "4e", 0.3595, 0.507, 0.6777], ["O", "4e", 0.1477, 0.1545, 0.1757], ["O", "4e", 0.3646, 0.6707, 0.5751], ["O", "4e", 0.4283, 0.7443, 0.2836]], "relaxed_in": "r²SCAN", "starting_structure": "a guess, made by putting other elements into another crystal's structure, and relaxing or resizing it with learned potentials"}, "values": {"filled_shells": {"Cs 5p": {"electrons_per_atom": 6.0, "centre_eV": -5.54, "lower_mark_eV": -5.8, "upper_mark_eV": -4.7}, "As 4s": {"electrons_per_atom": 0.5, "centre_eV": -8.01, "lower_mark_eV": -9.7, "upper_mark_eV": -4.6}, "As 4p": {"electrons_per_atom": 1.3, "centre_eV": -4.17, "lower_mark_eV": -7.9, "upper_mark_eV": -1.3}, "O 2p": {"electrons_per_atom": 5.0, "centre_eV": -1.76, "lower_mark_eV": -5.7, "upper_mark_eV": -0.1}}, "shares_within_0.3_eV_of_the_valence_band_top_percent": {"O 2p": 96, "the rest": 3}, "shares_within_0.3_eV_of_the_conduction_band_bottom_percent": {"O 2p": 26, "As 4s": 20, "As 4p": 1, "the rest": 52}, "shares_of_the_highest_filled_state_percent": {"O 2p": 96, "the rest": 4}, "shares_of_the_lowest_empty_state_percent": {"O 2p": 23, "As 4s": 17, "As 4p": 1, "the rest": 59}}, "ground_state": {"method": "r²SCAN", "program": "our DFT code", "energy_above_hull_meV_per_atom": 0, "magnetic_order": "none"}, "notes_on_the_results": {"notes": ["The highest energy at which Cs 5p holds most of the states is −5.09 eV, with no empty range between that and the next filled states.", "The rest of the states lies in shells that aren't named, such as most elements' outer s, or in no orbital, as between the atoms. At the conduction-band bottom it is so large that the named shells are a poor description. Most metals' empty p shells aren't projected on, so their neighbours' counts and shares take in part of that weight."]}, "run_times": {"this_property": ["Our DFT code, r²SCAN single point with density of states (20 atoms, 72 k-points, 480-point k-mesh for the density of states): 94 s on 16 vCPUs (Intel Xeon)."]}}